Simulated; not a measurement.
{"material": "Pnma CoB(001) on I4₁/amd LuVO₄(110)", "family": "metals on semiconductors and insulators", "design": {"substrate": "LuVO4", "film": "CoB", "fit": 1}, "method": "One abrupt interface between two stoichiometric slabs in vacuum, at 0 K, with the film strained to the substrate. Each crystal was relaxed beforehand in r²SCAN+rVV10 in VASP. The learned potential PET-MAD ranked its faces and endings, and with D3 chose the arrangement, and but for a ferromagnet set the film's thinning and inner displacements and each slab's far face, which DFT holds as they are. r²SCAN+rVV10 in our DFT code (PAW, 480 eV, dipole correction) relaxed up to 6 Å on each side of the interface, and the same atoms of each slab alone, for up to three pairs of endings. The values are those of the pair with the highest work of separation less what its two cuts cost in the potential. Band edges are those of the unstrained bulk crystals in HSE06, plus any spin–orbit shift from r²SCAN in VASP, lined up by the atoms' potentials in each slab's middle, and followed to the interface along any field there.", "check_against_measurements": {"summary": "The barriers were compared with published measurements on 249 pairs, whatever face was measured and with a pair's two barriers related by its measured gap, and were 0.45 eV off for electrons and 0.53 for holes (root mean square), with the largest misses on wide gaps. Their differences between two substrates under one metal beat predicting none, though for electrons only narrowly without the gaps of over 5 eV, but those between two metals on one substrate didn't: they were 0.44 eV off against 0.38, though 70% of those measured at 0.2 eV or more had the right sign. The works were compared with those of 62 pairs, mostly from liquid drops on ceramics or glass and then raised by 28% (the median by which the solid metals' calculated surface energies exceed their liquids' measured surface tensions), and were 0.76 J/m² too high on average, most of all on nitrides, SiC and diamond, and their differences were worse than predicting none (1.04 against 0.54 J/m²). The dipole is unchecked. Where two metals' barriers were calculated to differ by 0.65 eV or more, the measured difference was typically a third of that, so a ranking of metals is the calculation's, and may not hold in real contacts. The 25 electron barriers that were calculated at 0.6 eV or less, with 1.5 eV or more for holes, were 0.5 eV too low on average. About a fifth of the library was added after this comparison: most of its magnets, ordered alloys and semimetals, every crystal of over 24 atoms, and those with Pr, Nd or a noble gas. Eleven electron barriers with those metals, seven of them Cr's, were then 0.77 eV off, or 0.43 without Cr on BN, which was 2.2 eV too low. Three more were stopped unfinished.", "properties": {"electron barrier": {"bar": "missed, with an error in a change of substrate of 0.63 eV, against a bar of 0.40 and 1.31 for predicting no change", "least_change_taken_as_resolved": "0.65 eV"}, "hole barrier": {"bar": "missed, with an error in a change of substrate of 0.80 eV, against a bar of 0.40 and 1.71 for predicting no change", "least_change_taken_as_resolved": "0.8 eV"}}, "failed": {"a barrier's change between two metals on one substrate": "an error of 0.44 eV, against a bar of 0.40 and 0.38 for predicting no change", "work of separation": "an error in a change of 1.04 J/m², against a bar of 0.45 and 0.54 for predicting no change"}}, "known_limit": "Against measurements of liquid metals on crystals with a gap, this method's works of separation did worse than predicting no change. They are those of ideal, clean faces, and can be many times the measured ones, above all on diamond, SiC and nitrides. Where our DFT code holds a lanthanide's 4f shell in the core, it uses pslibrary's PAW files with an added f projector. That projector was set by agreement with VASP, so a repeat in VASP isn't wholly independent. Where a line on other endings gives only their values, their warnings weren't printed. Such an ending may have a field, charge in its bands, next to no gap or rearranged atoms, as about half of those in a test of junctions did.", "warnings": ["The 4f electrons of Lu are held in the core, as for a trivalent atom.", "Nothing tests whether the two crystals would react, or whether this interface could be grown. Other faces, endings or oxygen contents can give very different values."], "caution": "Some of these results are doubtful; see the notes after them.", "substrate": {"formula": "LuVO4", "space_group": "I4_1/amd", "lattice_lengths_A": [6.945, 6.945, 6.195], "face": "(110)", "cells_in_the_ending": 1, "outer_planes_before_relaxing": "O₂, LuV at 0.9 Å, O₂ at 1.9 Å, O₂ at 2.5 Å", "hse06_gap_eV": 4.42, "spin_orbit_coupling_included": true, "bare_ionisation_energy_eV": 8.89, "bare_electron_affinity_eV": 4.47}, "film": {"formula": "CoB", "space_group": "Pnma", "lattice_lengths_A": [5.106, 3.041, 3.88], "face": "(001)", "cells_in_the_ending": 1, "outer_planes_before_relaxing": "CoB, CoB at 1.0 Å, CoB at 1.9 Å, CoB at 2.9 Å", "bare_work_function_eV": 4.86}, "fit": "2 cells of CoB(001) on 1 of LuVO₄(110), with [110] along [1-1-1], in 30.4 Å² and 96 atoms; the film is strained by +1.9% and −3.8% in the plane and +0.9% along its normal", "values": {"electron_barrier_eV": 0.47, "hole_barrier_eV": 3.95, "work_of_separation_J_per_m2": 1.51, "shortest_distance_across_A": 1.43, "interface_dipole_eV": -0.08}, "standard_errors": {"electron_barrier_eV": 0.2, "hole_barrier_eV": 0.2}, "definitions": {"electron_barrier_eV": "The substrate's conduction edge less the Fermi level.", "hole_barrier_eV": "The Fermi level less the substrate's valence edge.", "work_of_separation_J_per_m2": "The energy to part the interface into two relaxed slabs, with the film still strained.", "shortest_distance_across_A": "The shortest distance between an atom of the substrate and one of the film.", "interface_dipole_eV": "How far joining raises the film's levels against the substrate's, from where a common vacuum level puts them.", "standard_errors": "Rough allowances for tied endings, a field in a slab or charge in r²SCAN's bands. They aren't statistical, and leave out the method's own error."}, "search": ["the learned potential PET-MAD, with D3's dispersion, relaxed 32 placings of 2 pairs of endings, and has a work of separation of 1.53 J/m² for this one", "LuVO₄ ends, before relaxing and in one cell of its face, in O₂, LuV at 0.9 Å, O₂ at 1.9 Å, O₂ at 2.5 Å", "CoB ends, before relaxing and in one cell of its face, in CoB, CoB at 1.0 Å, CoB at 1.9 Å, CoB at 2.9 Å"], "other_endings": ["in the same DFT with CoB ending in another arrangement of the same planes, which ranks 0.27 J/m² behind: electron barrier 0.47 eV, hole barrier 3.95 eV, dipole +0.27 eV and work of separation 1.39 J/m²"], "bonding": "shortest distance across 1.43 Å (B–O, the film's atom first); contacts within 1.17 times their covalent radii and 0.7 Å of both atoms' shortest: B–O 3.3 per nm² at 1.43 Å, Co–O 6.6 per nm² at 1.87–2.11 Å, Co–V 3.3 per nm² at 2.56 Å, Co–Lu 3.3 per nm² at 2.80 Å", "structure": {"cell_A": [[5.806, 0.0, 0.0], [-2.502, 5.24, 0.0], [0.0, 0.0, 44.8]], "symbols": "O O Lu V O O O O Lu V O O O O Lu V O O O O Lu V O O O O Lu V O O O O Lu V O O O O Lu V O O O O Lu V O O B Co Co B B Co Co B B Co Co B B Co Co B B Co Co B B Co Co B B Co Co B B Co Co B B Co Co B B Co Co B B Co Co B B Co Co B", "substrate_atoms": 48, "positions_from_the_learned_potential_A": [[4.49, 1.16, 6.77], [-1.18, 4.08, 6.77], [2.9, 0.0, 7.88], [-1.25, 2.62, 7.62], [3.13, 2.28, 8.59], [0.17, 2.97, 8.6], [1.38, 0.42, 9.34], [1.92, 4.82, 9.35], [1.65, 2.62, 10.2], [-2.5, 5.24, 10.25], [-0.2, 1.4, 11.18], [3.51, 3.83, 11.17], [0.6, 3.83, 11.79], [2.7, 1.41, 11.79], [-1.25, 2.62, 12.72], [2.9, -0.0, 12.72], [-0.97, 4.81, 13.65], [4.27, 0.43, 13.65], [3.02, 3.05, 14.25], [0.28, 2.19, 14.25], [0.0, 0.0, 15.18], [1.65, 2.62, 15.18], [1.45, 4.04, 16.1], [1.85, 1.2, 16.1], [4.75, 1.2, 16.71], [-1.45, 4.04, 16.71], [2.9, 0.0, 17.63], [-1.25, 2.62, 17.63], [3.19, 2.19, 18.56], [0.12, 3.05, 18.56], [1.37, 0.43, 19.16], [1.94, 4.81, 19.16], [1.65, 2.62, 20.09], [0.0, 0.0, 20.09], [-0.19, 1.4, 21.06], [3.52, 3.83, 21.03], [0.64, 3.81, 21.69], [2.72, 1.42, 21.66], [4.55, 2.63, 22.58], [2.9, 0.0, 22.57], [-1.01, 4.81, 23.43], [4.23, 0.46, 23.55], [3.08, 3.06, 24.29], [0.27, 2.25, 24.27], [0.01, 0.01, 24.94], [1.69, 2.52, 25.19], [1.67, 4.14, 26.17], [1.89, 0.92, 25.8], [1.7, 5.16, 38.03], [-0.26, 4.57, 38.03], [1.71, 3.33, 37.27], [3.7, 3.9, 37.3], [-0.98, 5.02, 36.24], [3.55, 0.33, 36.16], [3.15, 4.25, 35.27], [1.14, 3.69, 35.27], [1.67, 5.18, 34.27], [-0.36, 4.63, 34.27], [1.72, 3.31, 33.34], [3.74, 3.87, 33.33], [-0.95, 5.01, 32.33], [3.57, 0.33, 32.32], [3.13, 4.24, 31.38], [1.14, 3.69, 31.36], [1.65, 5.17, 30.39], [-0.37, 4.62, 30.43], [1.78, 3.24, 29.37], [3.75, 3.87, 29.41], [-0.97, 4.99, 28.47], [3.5, 0.24, 28.52], [3.08, 4.49, 27.62], [1.13, 3.67, 27.42], [0.05, 2.54, 38.03], [3.89, 1.95, 38.03], [0.05, 0.71, 37.27], [2.05, 1.28, 37.3], [3.18, 2.4, 36.24], [-0.6, 2.95, 36.16], [1.49, 1.63, 35.27], [5.29, 1.07, 35.27], [0.01, 2.56, 34.27], [3.8, 2.01, 34.27], [0.07, 0.69, 33.34], [2.09, 1.25, 33.33], [3.2, 2.39, 32.33], [-0.58, 2.95, 32.32], [1.51, 1.65, 31.39], [5.28, 1.08, 31.39], [0.02, 2.59, 30.39], [3.82, 2.02, 30.38], [0.06, 0.74, 29.52], [2.08, 1.26, 29.39], [3.37, 2.3, 28.35], [-0.5, 3.04, 28.4], [1.26, 1.5, 27.48], [5.0, 1.24, 27.75]], "relaxed_positions_A": [[4.49, 1.16, 6.77], [-1.18, 4.08, 6.77], [2.9, 0.0, 7.88], [-1.25, 2.62, 7.62], [3.13, 2.28, 8.59], [0.17, 2.97, 8.6], [1.38, 0.42, 9.34], [1.92, 4.82, 9.35], [1.65, 2.62, 10.2], [-2.5, 5.24, 10.25], [-0.2, 1.4, 11.18], [3.51, 3.83, 11.17], [0.6, 3.83, 11.79], [2.7, 1.41, 11.79], [-1.25, 2.62, 12.72], [2.9, 0.0, 12.72], [-0.97, 4.81, 13.65], [4.27, 0.43, 13.65], [3.02, 3.05, 14.25], [0.28, 2.19, 14.25], [0.0, 0.0, 15.18], [1.65, 2.62, 15.18], [1.45, 4.04, 16.1], [1.85, 1.2, 16.1], [4.75, 1.2, 16.71], [-1.45, 4.04, 16.71], [2.9, 0.0, 17.63], [-1.25, 2.62, 17.63], [3.19, 2.19, 18.56], [0.12, 3.05, 18.56], [1.37, 0.43, 19.16], [1.94, 4.81, 19.16], [1.65, 2.62, 20.09], [0.0, 0.0, 20.09], [-0.19, 1.41, 21.04], [3.5, 3.82, 21.01], [0.63, 3.81, 21.63], [2.72, 1.42, 21.62], [4.54, 2.63, 22.57], [2.91, -0.0, 22.52], [-1.0, 4.8, 23.38], [4.24, 0.46, 23.5], [3.08, 3.08, 24.2], [0.25, 2.22, 24.17], [0.03, 0.0, 24.88], [1.67, 2.53, 25.09], [1.64, 4.15, 26.06], [1.87, 0.94, 25.71], [1.7, 5.17, 37.99], [-0.27, 4.57, 37.99], [1.7, 3.34, 37.23], [3.69, 3.91, 37.26], [-0.98, 5.03, 36.2], [3.54, 0.34, 36.12], [3.14, 4.26, 35.23], [1.13, 3.69, 35.22], [1.66, 5.19, 34.23], [-0.36, 4.64, 34.22], [1.72, 3.32, 33.29], [3.74, 3.88, 33.29], [-0.96, 5.01, 32.28], [3.56, 0.34, 32.27], [3.13, 4.24, 31.33], [1.13, 3.69, 31.3], [1.65, 5.17, 30.34], [-0.39, 4.64, 30.35], [1.77, 3.25, 29.28], [3.73, 3.88, 29.34], [-0.99, 5.0, 28.4], [3.49, 0.24, 28.46], [3.07, 4.51, 27.57], [1.13, 3.69, 27.31], [0.04, 2.55, 37.99], [3.88, 1.95, 37.99], [0.05, 0.72, 37.23], [2.04, 1.29, 37.26], [3.17, 2.41, 36.2], [-0.61, 2.96, 36.12], [1.49, 1.64, 35.23], [5.28, 1.07, 35.22], [0.01, 2.57, 34.23], [3.79, 2.02, 34.22], [0.06, 0.7, 33.29], [2.08, 1.26, 33.29], [3.19, 2.39, 32.28], [-0.59, 2.95, 32.27], [1.5, 1.65, 31.34], [5.26, 1.09, 31.34], [0.01, 2.6, 30.34], [3.79, 2.03, 30.3], [0.05, 0.76, 29.46], [2.06, 1.27, 29.34], [3.36, 2.31, 28.28], [-0.5, 3.06, 28.34], [1.25, 1.49, 27.39], [4.98, 1.26, 27.68]], "largest_force_eV_per_A": 0.076}, "notes_on_the_results": {"warnings": ["The Fermi level has reached r²SCAN's own conduction band, whose carriers hold it back, so the barriers are less sure. The edges are read just behind the relaxed atoms."]}, "run_times": ["structure search with the learned potential PET-MAD and D3 (96 atoms): 190 s on 16 vCPUs (AMD EPYC).", "r²SCAN+rVV10 potentials and edges of a bulk crystal in our DFT code (12 atoms): 6 s on 16 vCPUs (AMD EPYC).", "HSE06 band edges of a bulk crystal in our DFT code (12 atoms): 53 s on 16 vCPUs (AMD EPYC).", "r²SCAN+rVV10 relaxation of a slab in our DFT code, 3 runs (48 to 96 atoms): 203 to 1,592 s each on 16 vCPUs (AMD EPYC, Intel Xeon).", "r²SCAN+rVV10 single point of a slab in our DFT code, 3 runs (48 to 96 atoms): 80 to 946 s each on 16 vCPUs (AMD EPYC).", "r²SCAN+rVV10 relaxation of a slab in our DFT code, 2 runs (48 atoms): 50 to 77 s each on 16 vCPUs (AMD EPYC, Intel Xeon).", "r²SCAN+rVV10 single point of a slab in our DFT code, 2 runs (48 atoms): 51 to 60 s each on 16 vCPUs (AMD EPYC, Intel Xeon)."]}